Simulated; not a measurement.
{"subject": "Diffusion of O along the (10-11)[1-210] symmetric tilt boundary of Ti (hcp)", "series": ["Solutes and the host's own atoms diffusing along the (10-11)[1-210] symmetric tilt boundary of Ti (hcp), in which the moving element changes", "Diffusion of O along grain boundaries of Ti (hcp), in which the boundary changes", "Diffusion of O along the (10-11)[1-210] symmetric tilt boundary of metals, in which the host changes"], "method": "Plane-wave PAW r²SCAN, at a cutoff of 540 eV, with no spin–orbit coupling, zero-point energy, tunnelling or entropy. The periodic cell has 120 sites and one defect, 9.0 Å from its images. Its size is fixed, as are the atoms at its second boundary, 13.5 Å away. The perfect crystal's cell has 96 sites, and meshes that are about as dense. A learned potential proposed the defect's forms and the hops between them, some of several atoms at once, within about 4.5 Å of the boundary. An optimiser of ours then relaxed on r²SCAN's forces the forms that might be lowest, and the forms and saddles of the lowest routes, aiming at 0.03 eV/Å, on 5 k-points and with a Gaussian smearing of 0.25 eV. Those runs had no spin. Hops in which atoms pass from site to site in a ring round the cell were left out. Each relaxed hop was traced from end to end, in steps that move no atom by more than about 1 Å, so a short one may have no points but its ends and its top. No frequencies were calculated. Each energy is a single point on 25 k-points, with a search for lower electronic states, extrapolated from a smearing of 0.15 eV. There the program solves a few k-points and interpolates to the rest, and the search's trials take a coarser mesh. The other methods are such single points on r²SCAN's deciding structures, on 25 k-points, scaled to their own volume of Ti: PBEsol (510 eV, lengths × 0.9884) and RPBE (510 eV, lengths × 1.0113). Lengths, charges and moments are r²SCAN's. A route is a chain of hops that carries O on without end, at least partly along the named direction, and its migration barrier is its highest point over that defect's lowest form. Each activation energy counts from the lowest state in its own cell, so where the boundary binds the mover it can have a higher one than the crystal and still carry more. An activation energy adds the cost of forming that defect from the lowest state of O in the same cell, with the host's atoms taken from or given to the perfect crystal. O was made to travel only as an interstitial.", "known_errors": "In random cases without a gap, a second search, twice as hard and on another potential, changed the easiest direction's value by 0.03 eV on average (2% of the mean value), and by over 0.1 eV in 4 of 32, and the other direction's by 0.02 eV on average (1% of the mean value), and by over 0.1 eV in 3 of 32. In tests, mostly of metals' grain boundaries, a new search in a cell of about twice the area changed the easiest direction's value by 0.15 eV on average (8% of the mean value), and by over 0.1 eV in 7 of 12, and the other direction's by 0.13 eV on average (6% of the mean value), and by over 0.1 eV in 3 of 11. One ordered boundary or interface at 0 K isn't a real one, which is more disordered and has many routes.", "lab_check": "This sort missed its lab check, of activation energies in metals. Differences between guests in one metal were off by 0.41 eV, or 148% of their measured size. Differences between metals' self-diffusion were off by 0.50 eV, or 54% of their measured size. Most guests' measurements are of the triple product, which includes segregation, and were compared with the route's top over the guest in the perfect crystal. The median of three of our higher-energy boundaries stood for a polycrystal. Each was taken in its easiest direction, though a real polycrystal needs the harder ones too.", "clean_boundary": {"method": "r²SCAN", "crystal": "hcp", "disorientation_deg": 57.44, "energy_J_m2": 0.133, "excess_volume_A": 0.09, "work_of_separation_J_m2": 3.79, "roomiest_hole_radius_A": 2.05, "roomiest_hole_radius_in_the_bulk_A": 2.05, "repeat_in_coincidence_cells": 1, "found_by": "A search of 2,821 trials on interatomic potentials, ranked by the learned PET-MAD, varied the grains' slide, the boundary's number of atoms and its repeat, at the crystal's composition. r²SCAN relaxed the lowest candidates, and this is the lowest of those that ended soundly, or the simplest that ties with it."}, "in_the_perfect_crystal": [{"defect": "O on a site", "searched": {"PET-MAD": {"starts": 5, "forms": 1}, "r²SCAN": {"forms": 1}}, "forms": [{"form": "A", "O": {"neighbours_A": {"Ti": [2.03, 2.03, 2.04, 2.04, 2.04]}, "next_atom_beyond_those_A": 3.56, "Voronoi_volume_A3": 12.3, "from_the_nearest_Ti_site_A": 2.0}, "over_the_lowest_form_eV": {"r²SCAN": 0.0}}], "lowest_form_over_the_lowest_state_of_O_here_eV": {"r²SCAN": 2.37, "PBEsol": 2.24, "RPBE": 2.03}}, {"defect": "O as an interstitial", "searched": {"PET-MAD": {"starts": 23, "forms": 3, "paths": 29}, "r²SCAN": {"forms": 2, "paths": 1, "further_tops_looked_at": 1}}, "forms": [{"form": "A", "O": {"neighbours_A": {"Ti": [2.07, 2.07, 2.07, 2.07, 2.07, 2.07]}, "next_atom_beyond_those_A": 3.61, "Voronoi_volume_A3": 8.9}, "over_the_lowest_form_eV": {"r²SCAN": 0.0}}, {"form": "B", "O": {"neighbours_A": {"Ti": [1.91, 1.91, 1.91, 2.19, 2.19]}, "next_atom_beyond_those_A": 3.4, "Voronoi_volume_A3": 10.2}, "over_the_lowest_form_eV": {"r²SCAN": 1.28}}], "lowest_form_over_the_lowest_state_of_O_here_eV": {"r²SCAN": 0.0, "PBEsol": 0.0, "RPBE": 0.0}, "main_hops": [{"hop": 1, "between_forms": ["B", "A"], "atoms_that_move_A": [["O", 2.05]], "O_at_the_top": {"neighbours_A": {"Ti": [1.89, 1.89, 1.93]}, "next_atom_beyond_those_A": 2.45, "Voronoi_volume_A3": 11.1}, "top_over_its_two_ends_eV": {"r²SCAN": [0.98, 2.26]}, "top_over_the_lowest_form_eV": {"r²SCAN": 2.26}}], "lowest_route_in_any_direction": {"hops_in_a_repeat": 2, "repeat_A": 2.93, "highest_hop": 1, "migration_barrier_eV": {"r²SCAN": 2.26, "PBEsol": 2.2, "RPBE": 1.93}}}], "at_the_boundary": [{"defect": "O on a site", "searched": {"PET-MAD": {"starts": 21, "forms": 6}, "r²SCAN": {"forms": 2}}, "forms": [{"form": "A", "O": {"height_A": 2.19, "neighbours_A": {"Ti": [2.04, 2.06, 2.08, 2.09, 2.09, 2.12]}, "next_atom_beyond_those_A": 3.63, "Voronoi_volume_A3": 9.0, "from_the_nearest_Ti_site_A": 1.99}, "host_atoms_well_off_their_sites": 1, "over_the_lowest_form_eV": {"r²SCAN": 0.0}}], "lowest_form_over_the_lowest_state_of_O_here_eV": {"r²SCAN": 1.51, "PBEsol": 1.38, "RPBE": 1.39}}, {"defect": "O as an interstitial", "searched": {"PET-MAD": {"starts": 61, "forms": 12, "paths": 247}, "r²SCAN": {"forms": 11, "paths": 14, "further_tops_looked_at": 9}}, "forms": [{"form": "A", "O": {"height_A": 0.0, "neighbours_A": {"Ti": [2.05, 2.05, 2.09, 2.09, 2.09, 2.09]}, "next_atom_beyond_those_A": 3.65, "Voronoi_volume_A3": 8.9}, "over_the_lowest_form_eV": {"r²SCAN": 0.0}}, {"form": "B", "O": {"height_A": 3.38, "neighbours_A": {"Ti": [2.07, 2.07, 2.08, 2.08, 2.08, 2.08]}, "next_atom_beyond_those_A": 3.49, "Voronoi_volume_A3": 9.0}, "over_the_lowest_form_eV": {"r²SCAN": 0.01}}, {"form": "C", "O": {"height_A": 2.21, "neighbours_A": {"Ti": [2.06, 2.06, 2.07, 2.07, 2.1, 2.11]}, "next_atom_beyond_those_A": 3.51, "Voronoi_volume_A3": 9.0}, "over_the_lowest_form_eV": {"r²SCAN": 0.03}}, {"form": "D", "O": {"height_A": 0.91, "neighbours_A": {"Ti": [1.96, 1.96, 1.97, 2.11, 2.13]}, "next_atom_beyond_those_A": 3.44, "Voronoi_volume_A3": 10.4}, "over_the_lowest_form_eV": {"r²SCAN": 1.01}}, {"form": "E", "O": {"height_A": 3.16, "neighbours_A": {"Ti": [1.94, 1.94, 1.94, 2.14, 2.16]}, "next_atom_beyond_those_A": 3.39, "Voronoi_volume_A3": 10.3}, "over_the_lowest_form_eV": {"r²SCAN": 1.09}}, {"form": "F", "O": {"height_A": 1.33, "neighbours_A": {"Ti": [1.9, 1.9, 1.91, 2.17, 2.26]}, "next_atom_beyond_those_A": 3.37, "Voronoi_volume_A3": 10.3, "moment_muB": 0.01}, "over_the_lowest_form_eV": {"r²SCAN": 1.37}}], "lowest_form_over_the_lowest_state_of_O_here_eV": {"r²SCAN": 0.0, "PBEsol": 0.0, "RPBE": 0.0}, "main_hops": [{"hop": 1, "between_forms": ["C", "F"], "atoms_that_move_A": [["O", 1.99]], "O_at_the_top": {"height_A": 1.51, "neighbours_A": {"Ti": [1.92, 1.92, 1.95, 2.29]}, "next_atom_beyond_those_A": 2.84, "Voronoi_volume_A3": 11.2}, "top_over_its_two_ends_eV": {"r²SCAN": [1.96, 0.62]}, "top_over_the_lowest_form_eV": {"r²SCAN": 1.99}}, {"hop": 2, "between_forms": ["D", "C"], "atoms_that_move_A": [["O", 2.04]], "O_at_the_top": {"height_A": 1.53, "neighbours_A": {"Ti": [1.96, 1.97, 2.06, 2.15]}, "next_atom_beyond_those_A": 2.63, "Voronoi_volume_A3": 10.8}, "top_over_its_two_ends_eV": {"r²SCAN": [0.99, 1.96]}, "top_over_the_lowest_form_eV": {"r²SCAN": 1.99}}, {"hop": 3, "between_forms": ["E", "F"], "atoms_that_move_A": [["O", 2.89]], "O_at_the_top": {"height_A": 1.99, "neighbours_A": {"Ti": [1.93, 1.94, 2.0, 2.0]}, "next_atom_beyond_those_A": 2.77, "Voronoi_volume_A3": 10.9, "moment_muB": 0.02}, "top_over_its_two_ends_eV": {"r²SCAN": [0.96, 0.67]}, "top_over_the_lowest_form_eV": {"r²SCAN": 2.04}}, {"hop": 4, "between_forms": ["C", "E"], "atoms_that_move_A": [["O", 2.06]], "O_at_the_top": {"height_A": 2.92, "neighbours_A": {"Ti": [1.9, 1.9, 1.92]}, "next_atom_beyond_those_A": 2.45, "Voronoi_volume_A3": 11.3}, "top_over_its_two_ends_eV": {"r²SCAN": [2.08, 1.02]}, "top_over_the_lowest_form_eV": {"r²SCAN": 2.11}}], "lowest_route_along_[1-210]": {"hops_in_a_repeat": 2, "repeat_A": {"[1-210]": 2.94, "[10-1-2]": 0.0}, "highest_hop": 2, "migration_barrier_eV": {"r²SCAN": 1.99, "PBEsol": 1.89, "RPBE": 1.73}}, "lowest_route_along_[10-1-2]": {"hops_in_a_repeat": 3, "repeat_A": {"[1-210]": 1.47, "[10-1-2]": 5.29}, "highest_hop": 4, "migration_barrier_eV": {"r²SCAN": 2.11, "PBEsol": 2.08, "RPBE": 1.81}}}], "result": {"in the perfect crystal": {"carried_in_r²SCAN_by": "O as an interstitial", "activation_energy_eV": {"r²SCAN": 2.26, "PBEsol": 2.2, "RPBE": 1.93}}, "along [1-210]": {"carried_in_r²SCAN_by": "O as an interstitial", "activation_energy_eV": {"r²SCAN": 1.99, "PBEsol": 1.89, "RPBE": 1.73}}, "along [10-1-2]": {"carried_in_r²SCAN_by": "O as an interstitial", "activation_energy_eV": {"r²SCAN": 2.11, "PBEsol": 2.08, "RPBE": 1.81}}, "segregation_energy_eV_negative_if_bound": {"r²SCAN": -0.04, "PBEsol": -0.05, "RPBE": -0.04}, "easiest_top_over_the_lowest_state_in_the_perfect_crystal_eV": {"r²SCAN": 1.95, "PBEsol": 1.84, "RPBE": 1.7}, "easiest_direction_less_the_perfect_crystal_eV": {"r²SCAN": -0.26, "PBEsol": -0.31, "RPBE": -0.2}, "agreement": "The methods agree on the sign. In r²SCAN, PBEsol and RPBE the activation energy is lower along the boundary. They span 0.11 eV, or 35% of the largest.", "with_the_segregation_energy_counted": {"about": "That difference plus the segregation energy is the change in the activation energy of the flux of O, while it's dilute and in equilibrium with the perfect crystal. A strongly bound one soon fills its sites, and then gains less.", "easiest_direction_less_the_perfect_crystal_eV": {"r²SCAN": -0.31, "PBEsol": -0.36, "RPBE": -0.24}, "agreement": "The methods agree on the sign. In r²SCAN, PBEsol and RPBE that flux has a lower activation energy along the boundary. They span 0.12 eV, or 33% of the largest."}, "log10_rates": {"about": "The common logarithm of (kT/h) exp(−E/kT), per second, with that activation energy as E. The prefactor is assumed, and entropies and correlation are left out, so it may be off by a few powers of ten.", "at_100_C": {"easiest direction": {"r²SCAN": -14.0, "PBEsol": -12.6, "RPBE": -10.5, "spread": 3.5}, "perfect crystal": {"r²SCAN": -17.6, "PBEsol": -16.8, "RPBE": -13.2, "spread": 4.4}}, "at_400_C": {"easiest direction": {"r²SCAN": -1.8, "PBEsol": -1.0, "RPBE": 0.2, "spread": 2.0}, "perfect crystal": {"r²SCAN": -3.8, "PBEsol": -3.3, "RPBE": -1.3, "spread": 2.5}}}}, "structures": {"of": "O as an interstitial, at the boundary, relaxed in r²SCAN", "cell_A": [[7.3393, -5.2894, 0.0], [7.3393, 5.2894, 0.0], [0.0, 0.0, 26.9414]], "boundary_at_z_A": 13.47, "symbols": "Ti Ti Ti Ti Ti Ti Ti Ti Ti Ti Ti Ti Ti Ti Ti Ti Ti Ti Ti Ti Ti Ti Ti Ti Ti Ti Ti Ti Ti Ti Ti Ti Ti Ti Ti Ti Ti Ti Ti Ti Ti Ti Ti Ti Ti Ti Ti Ti Ti Ti Ti Ti Ti Ti Ti Ti Ti Ti Ti Ti Ti Ti Ti Ti Ti Ti Ti Ti Ti Ti Ti Ti Ti Ti Ti Ti Ti Ti Ti Ti Ti Ti Ti Ti Ti Ti Ti Ti Ti Ti Ti Ti Ti Ti Ti Ti Ti Ti Ti Ti Ti Ti Ti Ti Ti Ti Ti Ti Ti Ti Ti Ti Ti Ti Ti Ti Ti Ti Ti Ti O", "lowest_form_A": [[1.47, 2.96, 0.0], [1.47, 0.16, 0.0], [4.4, 2.96, 0.0], [4.4, 0.16, 0.0], [7.34, 2.96, 0.0], [7.34, 0.16, 0.0], [10.28, 2.96, 0.0], [10.28, 0.16, 0.0], [13.21, 2.96, 0.0], [13.21, 0.16, 0.0], [0.0, 1.44, 2.1], [0.0, 4.23, 2.42], [1.47, 2.65, 4.33], [0.0, 0.18, 4.66], [0.0, 3.88, 6.56], [1.47, 1.42, 6.9], [1.47, 5.12, 8.8], [-0.0, 2.66, 9.13], [1.47, 1.03, 11.03], [1.47, 3.85, 11.38], [-0.02, 2.31, 13.47], [-0.02, 5.19, 13.47], [1.47, 3.85, 15.56], [1.47, 1.03, 15.92], [-0.0, 2.66, 17.81], [1.47, 5.12, 18.14], [1.47, 1.42, 20.04], [0.0, 3.88, 20.38], [0.0, 0.18, 22.28], [1.47, 2.65, 22.61], [0.0, 4.23, 24.52], [0.0, 1.44, 24.84], [2.94, 1.44, 2.1], [2.94, 4.23, 2.42], [4.4, 2.65, 4.33], [2.94, 0.18, 4.66], [2.93, 3.88, 6.56], [4.4, 1.43, 6.89], [4.41, 5.12, 8.79], [2.94, 2.66, 9.13], [4.39, 1.09, 11.07], [4.42, 3.88, 11.33], [2.96, 2.31, 13.47], [2.95, 5.19, 13.47], [4.42, 3.88, 15.61], [4.39, 1.09, 15.88], [2.94, 2.66, 17.81], [4.41, 5.12, 18.16], [4.4, 1.42, 20.05], [2.93, 3.88, 20.38], [2.93, 0.18, 22.28], [4.4, 2.65, 22.62], [2.94, 4.23, 24.52], [2.94, 1.44, 24.84], [5.87, 1.44, 2.1], [5.87, 4.23, 2.42], [7.34, 2.65, 4.33], [5.87, 0.18, 4.66], [5.88, 3.88, 6.56], [7.34, 1.42, 6.9], [7.33, 5.12, 8.81], [5.87, 2.64, 9.13], [7.34, 1.06, 11.03], [7.33, 3.84, 11.36], [5.84, 2.34, 13.47], [5.88, 5.12, 13.47], [7.33, 3.84, 15.58], [7.34, 1.06, 15.91], [5.87, 2.64, 17.82], [7.33, 5.12, 18.13], [7.34, 1.42, 20.04], [5.88, 3.88, 20.38], [5.87, 0.18, 22.28], [7.34, 2.65, 22.61], [5.87, 4.23, 24.52], [5.87, 1.44, 24.84], [8.81, 1.44, 2.1], [8.81, 4.22, 2.42], [10.28, 2.65, 4.33], [8.81, 0.18, 4.66], [8.81, 3.88, 6.56], [10.27, 1.42, 6.9], [10.29, 5.12, 8.81], [8.81, 2.65, 9.13], [10.27, 1.06, 11.03], [10.28, 3.84, 11.36], [8.8, 2.36, 13.47], [8.81, 5.14, 13.47], [10.28, 3.84, 15.58], [10.27, 1.06, 15.91], [8.81, 2.65, 17.81], [10.29, 5.12, 18.13], [10.27, 1.42, 20.04], [8.81, 3.88, 20.38], [8.81, 0.18, 22.28], [10.28, 2.65, 22.61], [8.81, 4.22, 24.52], [8.81, 1.44, 24.84], [11.74, 1.44, 2.1], [11.74, 4.23, 2.42], [13.21, 2.65, 4.33], [11.74, 0.18, 4.66], [11.74, 3.88, 6.56], [13.22, 1.43, 6.89], [13.2, 5.12, 8.79], [11.74, 2.64, 9.13], [13.22, 1.09, 11.07], [13.19, 3.88, 11.33], [11.77, 2.34, 13.47], [11.74, 5.12, 13.47], [13.19, 3.88, 15.61], [13.22, 1.09, 15.88], [11.74, 2.64, 17.82], [13.2, 5.12, 18.16], [13.21, 1.42, 20.05], [11.74, 3.88, 20.38], [11.74, 0.18, 22.28], [13.21, 2.65, 22.62], [11.74, 4.23, 24.52], [11.74, 1.44, 24.84], [1.47, 3.77, 13.47]], "top_of_the_easiest_route_A": [[1.47, 2.96, 0.0], [1.47, 0.16, 0.0], [4.4, 2.96, 0.0], [4.4, 0.16, 0.0], [7.34, 2.96, 0.0], [7.34, 0.16, 0.0], [10.28, 2.96, 0.0], [10.28, 0.16, 0.0], [13.21, 2.96, 0.0], [13.21, 0.16, 0.0], [-0.01, 1.46, 2.1], [-0.02, 4.24, 2.41], [1.44, 2.67, 4.32], [-0.05, 0.2, 4.65], [-0.05, 3.91, 6.56], [1.4, 1.46, 6.88], [1.41, 5.15, 8.82], [-0.09, 2.71, 9.12], [1.38, 1.15, 11.03], [1.34, 3.93, 11.41], [-0.07, 2.4, 13.43], [-0.23, 5.25, 13.58], [1.39, 3.85, 15.56], [1.47, 1.06, 15.87], [0.02, 2.67, 17.81], [1.64, 5.07, 18.17], [1.48, 1.4, 20.02], [0.03, 3.86, 20.41], [0.04, 0.17, 22.31], [1.51, 2.64, 22.6], [0.02, 4.22, 24.51], [0.01, 1.44, 24.85], [2.93, 1.46, 2.1], [2.91, 4.24, 2.42], [4.38, 2.67, 4.33], [2.89, 0.2, 4.65], [2.88, 3.92, 6.55], [4.34, 1.46, 6.9], [4.34, 5.16, 8.76], [2.85, 2.69, 9.1], [4.3, 1.12, 11.02], [4.24, 3.93, 11.28], [2.87, 2.35, 13.46], [2.81, 5.13, 13.47], [4.26, 3.93, 15.6], [4.61, 1.1, 15.67], [3.0, 2.56, 17.74], [4.44, 5.06, 18.18], [4.46, 1.41, 20.09], [2.98, 3.83, 20.36], [2.97, 0.17, 22.28], [4.42, 2.64, 22.64], [2.95, 4.22, 24.54], [2.94, 1.43, 24.84], [5.86, 1.45, 2.1], [5.85, 4.24, 2.41], [7.31, 2.67, 4.33], [5.83, 0.21, 4.65], [5.83, 3.9, 6.56], [7.28, 1.45, 6.89], [7.29, 5.16, 8.79], [5.79, 2.7, 9.15], [7.24, 1.12, 11.07], [7.26, 3.92, 11.33], [5.67, 2.5, 13.24], [5.75, 5.24, 13.43], [7.31, 3.84, 15.52], [7.48, 0.97, 16.23], [5.83, 2.62, 17.93], [7.38, 5.1, 18.08], [7.36, 1.37, 19.98], [5.95, 3.87, 20.42], [5.89, 0.16, 22.3], [7.36, 2.63, 22.6], [5.9, 4.22, 24.52], [5.89, 1.44, 24.85], [8.8, 1.46, 2.1], [8.78, 4.24, 2.42], [10.25, 2.67, 4.32], [8.76, 0.2, 4.64], [8.76, 3.91, 6.55], [10.2, 1.46, 6.9], [10.2, 5.16, 8.77], [8.71, 2.67, 9.12], [10.21, 1.14, 11.03], [10.18, 3.9, 11.31], [8.83, 2.38, 13.34], [8.69, 5.15, 13.46], [10.2, 3.89, 15.62], [10.26, 1.11, 15.85], [8.88, 2.66, 17.88], [10.36, 5.1, 18.16], [10.32, 1.39, 20.09], [8.83, 3.86, 20.41], [8.85, 0.17, 22.28], [10.31, 2.64, 22.64], [8.82, 4.21, 24.53], [8.81, 1.43, 24.84], [11.74, 1.46, 2.1], [11.72, 4.24, 2.42], [13.19, 2.68, 4.32], [11.7, 0.2, 4.66], [11.71, 3.92, 6.55], [13.15, 1.45, 6.88], [13.14, 5.17, 8.81], [11.66, 2.7, 9.11], [13.15, 1.12, 11.0], [13.12, 3.89, 11.38], [11.62, 2.33, 13.42], [11.57, 5.08, 13.43], [13.1, 3.79, 15.52], [13.25, 1.02, 15.92], [11.74, 2.59, 17.82], [13.17, 5.08, 18.11], [13.27, 1.41, 20.03], [11.78, 3.86, 20.37], [11.76, 0.16, 22.28], [13.22, 2.63, 22.61], [11.77, 4.22, 24.53], [11.76, 1.44, 24.84], [6.41, 2.06, 15.0]]}, "run_times": ["search for forms and paths on the learned potential PET-MAD, 21 runs (96 to 121 atoms): 1 to 1,293 s each on 8 vCPUs (AMD EPYC, AMD EPYC 9755, Intel Xeon).", "search for forms and paths on the learned potential PET-MAD, 2 runs (120 to 121 atoms): 22 to 2,719 s each on 16 vCPUs (AMD EPYC, AMD EPYC 9755).", "force constants on the learned potential PET-MAD, from which DFT's optimiser starts, 21 runs (120 to 121 atoms): 26 to 69 s each on 8 vCPUs (AMD EPYC, AMD EPYC 9755, Intel Xeon).", "r²SCAN relaxations of forms, paths and saddles in the DFT code, 9 runs (96 to 121 atoms): 326 to 1,181 s each on 8 vCPUs (AMD EPYC, AMD EPYC 9755, Intel Xeon Platinum 8488C).", "r²SCAN relaxations of forms, paths and saddles in the DFT code, 20 runs (120 to 121 atoms): 13 to 126 s each on one H100.", "r²SCAN single point, with a search for lower electronic states, in the DFT code, 14 runs (96 to 121 atoms): 49 to 150 s each on one H100.", "PBEsol stresses of the perfect crystal, for its lattice, in the DFT code (2 atoms): 13 s on 16 vCPUs (AMD EPYC).", "PBEsol single point, with a search for lower electronic states, in the DFT code, 6 runs (120 to 121 atoms): 24 to 32 s each on one H100.", "RPBE stresses of the perfect crystal, for its lattice, in the DFT code (2 atoms): 15 s on 16 vCPUs (AMD EPYC).", "RPBE single point, with a search for lower electronic states, in the DFT code, 6 runs (120 to 121 atoms): 26 to 35 s each on one H100.", "r²SCAN relaxations of forms, paths and saddles in the DFT code, in which at least one calculation stopped for want of memory, 3 runs: 918 to 2,052 s each on 8 vCPUs (AMD EPYC 9755).", "PBEsol single point, with a search for lower electronic states, in the DFT code, 4 runs (96 to 97 atoms): 466 to 840 s each on 8 vCPUs (AMD EPYC, AMD EPYC 9755, Intel Xeon).", "RPBE single point, with a search for lower electronic states, in the DFT code, 4 runs (96 to 97 atoms): 523 to 822 s each on 8 vCPUs (AMD EPYC, AMD EPYC 9755).", "r²SCAN single point, with a search for lower electronic states, in the DFT code, 3 runs (97 atoms): 507 to 1,637 s each on 16 vCPUs (AMD EPYC, Intel Xeon 6975P-C)."]}